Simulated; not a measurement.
{"formula": "Be3P2", "space_group": "P4_2/nmc", "property": "effective masses", "method": {"name": "r²SCAN without spin–orbit coupling or phonons, as the bare bands' conductivity masses, averaged over each edge's carriers at 300 K", "program": "The DFT code and BoltzTraP2 26.3.1", "known_error": "In our tests against HSE06 with spin–orbit coupling, r²SCAN's mean masses were 8% off for the electrons of 12 semiconductors and 13% off for the holes of nine, which were mostly too light."}, "notes": ["A carrier's mass is the harmonic mean over directions.", "The distance to the next band is the least at one k-point, among the states within 0.1 eV of the edge.", "Spin–orbit coupling splits a degenerate valence top, and can make the holes' density-of-states mass lighter.", "The remaining notes are on the crystal's structure and ground state.", "The gap in r²SCAN is typically 20 to 30% too narrow, by our tests."], "caution": "The crystal's structure or ground state is in some doubt; see the notes after the results.", "structure": {"origin_choice": 2, "cell": {"a": 7.184, "c": 10.239}, "sites": [["Be", "8g", 0.25, 0.0096, 0.1302], ["Be", "8g", 0.25, 0.5013, 0.3806], ["Be", "8g", 0.25, 0.5103, 0.8704], ["P", "4c", 0.75, 0.25, 0.5022], ["P", "4d", 0.25, 0.25, 0.4948], ["P", "8f", -0.0001, 1.0001, 0.25]], "relaxed_in": "r²SCAN", "starting_structure": "a guess, made by putting other elements into another crystal's structure, and relaxing or resizing it with learned potentials"}, "values": {"electron_mass_mₑ": 0.3, "electron_masses_by_direction_mₑ": {"in the ab plane": 0.24, "along c": 0.7}, "electron_density_of_states_mass_mₑ": 0.34, "effective_density_of_conduction_states_at_300_K_per_cm3": 5.1e+18, "conduction_bottom_at": "Γ", "distance_to_the_next_conduction_band_eV": 0.06, "hole_mass_mₑ": 0.38, "hole_masses_by_direction_mₑ": {"in the ab plane": 0.38, "along c": 0.39}, "hole_density_of_states_mass_mₑ": 1.1, "effective_density_of_valence_states_at_300_K_per_cm3": 3.1e+19, "valence_top_at": "Γ", "distance_to_the_next_valence_band_eV": 0.0}, "ground_state": {"method": "r²SCAN", "program": "dft", "energy_above_hull_meV_per_atom": 0, "magnetic_order": "none"}, "notes_on_the_results": {"notes": ["Two bands meet at the valence top, to within 5 meV.", "The remaining notes are on the crystal's structure and ground state.", "Learned potentials relaxed some other structures of this formula and put them higher, and DFT didn't calculate them, so one may still be lower."]}, "run_times": {"this_property": ["r²SCAN single point with band energies, 6 runs (40 atoms, 36 k-points): from 6 s (bands at 18 k-points) to 39 s (bands at 221 k-points) on 16 vCPUs, summing to 2.8 min.", "r²SCAN single point with band energies (40 atoms, 36 k-points, bands at 1 k-point): 16 s on 4 vCPUs (Intel Xeon).", "BoltzTraP2, band interpolation and Boltzmann transport (40 atoms, 6 bands, 552 irreducible k-points): 5 s on 4 vCPUs (AMD EPYC).", "Together these used 47 vCPU-minutes."]}}